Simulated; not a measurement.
{"series": "Pairs of Si on a site of B with a defect on a site of N in zinc-blende BN, at the charge +1", "what_changes": "the partner", "about": "These values are gathered from the members' own records, and the series may have further members that aren't given here. A pair of members is compared in the methods that have both. The methods disagree on it if two put it in opposite orders, each by more than any stated margin, and it's otherwise too close to tell if one is within that margin. Signs are counted likewise. A percentage is null where the mean size is within the margin. Agreement between methods doesn't show that they're right.", "quantities": [{"quantity": "the relaxation volume with the Fermi level tied to the conduction band's edge, in Å³", "methods_and_checks": ["Plane-wave PAW DFT, from supercells' stresses, with each method on its own lattice. Against measurements, and as a share of their mean size, HSE06 missed the volumes of 12 dopants in Si, Ge, GaAs and diamond by 20% on average, the pressure shifts of 16 levels in Si, Ge, GaAs and InP by 19%, and the traceless dipoles of 6 defects in Si and diamond by 26%, with every clear sign right. Most of those levels' shifts are largely the band's own. No other host was checked, and so no oxide or nitride."], "members": [{"member": "C on a site of N", "HSE06": 8.9, "DD-r²SCAN": 8.9, "r²SCAN": 9.1}, {"member": "S on a site of N", "note": "In the search this pair lay above its separated parts at every Fermi level, so it isn't bound, and would last only while they can't move.", "HSE06": 17.3, "DD-r²SCAN": 17.4, "r²SCAN": 17.7}, {"member": "a vacancy of N", "HSE06": 4.2, "DD-r²SCAN": 4.3, "r²SCAN": 4.3}], "agreement": {"margin": 0.7, "all methods": {"on_each_member's_sign": {"agree": 3, "disagree": 0}, "on_each_pair's_order": {"agree": 3, "disagree": 0}}, "DD-r²SCAN against HSE06": {"on_each_member's_sign": {"agree": 3, "disagree": 0}, "on_each_pair's_order": {"agree": 3, "disagree": 0}, "mean_difference": 0.0667, "mean_absolute_difference_as_percent_of_the_mean_size": 0.7, "mean_absolute_difference_in_changes_between_members_as_percent_of_their_mean_size": 0.8}, "r²SCAN against HSE06": {"on_each_member's_sign": {"agree": 3, "disagree": 0}, "on_each_pair's_order": {"agree": 3, "disagree": 0}, "mean_difference": 0.233, "mean_absolute_difference_as_percent_of_the_mean_size": 2.3, "mean_absolute_difference_in_changes_between_members_as_percent_of_their_mean_size": 2.3}}}]}